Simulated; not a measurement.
{"property": "nucleation of a metal on a surface: a small cluster, flat against heaped", "metal": "Pt", "atoms": 3, "substrate": "hydroxylated monoclinic HfO₂(-111), with 2.3 terminal OH and 2.3 bridging OH per nm²", "series": ["Pt clusters on hydroxylated monoclinic HfO₂(-111), with 2.3 terminal OH and 2.3 bridging OH per nm², by the number of atoms", "Clusters of 3 atoms on hydroxylated monoclinic HfO₂(-111), with 2.3 terminal OH and 2.3 bridging OH per nm², by the metal", "Clusters of 3 Pt atoms, by the substrate"], "slab": "The slab was cut from the bulk crystal, with 3 trilayers, of which the lowest is held. Water was split on it, at places that were sought with the learned potential PET-MAD and ranked in r²SCAN+rVV10. Its back has the same ending, which is held too. Its cell has 126 atoms. A terminal OH can lean over to bridge two Hf at almost no change of energy, so an adsorbate can move it. On the like face of ZrO₂ every OH is bridging.", "method": "Plane-wave PAW DFT, with a dipole correction, a 2×2 k-mesh and 0.03 eV of Gaussian smearing, from which the energies are extrapolated to none. r²SCAN+rVV10 (cutoff 570 eV) chose the structures. PBEsol (510 eV) and rev-vdW-DF2 (510 eV) relaxed those again wherever they give a value, with no wider search. All are on r²SCAN+rVV10's lattice. In the DFT code each final energy had a search for lower electronic states with collinear spins, which doesn't try every magnetic order. There is no spin–orbit, zero-point or thermal term, and no vibrations were calculated. The free atom is in each method's lowest state, which needn't be the real atom's.", "search": "The learned potentials PET-MAD-S v1.6.0 and PET-OMat-S v1.0.0 (with D3) and a third one relaxed 390 random, grown and altered starts, and any that split or came within 4.3 Å of its periodic image was dropped. r²SCAN+rVV10 at 450 eV on a 1×1 k-mesh shifted off Γ began to relax 21 of their low structures, and went on with 7, of which 4 had the full settings. A potential also chose some of the relaxations' steps, but every structure here ends on DFT's own forces (at most 0.06 eV/Å, or 0.08 in the other relaxed methods).", "definitions": "A cluster is heaped if an atom sits on top of others, or stands over 1.2 Å above one and clearly further from the slab, so an upright one counts. Any other is called flat, and can be tilted, puckered or even three-dimensional. Either may be a saddle. One under which a bond of the slab has parted counts apart, as reacted. Reactions, alloying and defects weren't searched for. But for their difference, the energies are of the lower of flat and heaped, and a positive binding is a gain.", "known_errors": "This method missed our own marks against measurements. In r²SCAN+rVV10, dimers' binding on metals had a median error of 47% (0.09 eV; always guessing the measured median gives 34%), too strong in 6 of 14, with the right sign in 10 of 11 changes over 0.1 eV. Lone atoms' binding, nearly all on metals, had a median error of 26% (0.53 eV; always guessing the measured median gives 15%), too strong in 21 of 26, with the right sign in 48 of 62 changes over 0.1 eV. Whether the flat cluster of six is the lower gave the observed wetting in 50 of 59 pairs, and wrongly said 'wets' in 9 and 'does not wet' in 0, while guessing that metals alone are wetted gets 50. No nitride, silica or passivated face was among these. A search of twice the effort from another seed, on 25 random pairs of this sort, ended over 0.1 eV lower for 8 of 129 structures and as much higher for 1 (by at most 1.2 eV, or 11% of that one's binding against free atoms). It found 6 forms that the first hadn't, and missed 3. With a denser mesh (and a metal one layer thicker) or a wider sheet, the binding per atom of 12 clusters of four against free atoms moved by at most 0.09 eV (2%). Heaped less flat moved by at most 0.11 eV (10% of its mean size), but for one case whose new search missed the lowest heap, by 2.0 eV.", "doubts": ["Some of these results are doubtful; see the notes after them."], "energies_eV": {"heaped less flat, for the whole cluster (positive if flat is lower)": {"r²SCAN+rVV10": -0.16, "PBEsol": -0.12, "rev-vdW-DF2": -0.28}, "binding per atom, against lone adatoms": {"r²SCAN+rVV10": 0.2, "PBEsol": 0.13, "rev-vdW-DF2": 0.21}, "binding of the last atom, against a lone adatom": {"r²SCAN+rVV10": 1.27, "PBEsol": 1.34, "rev-vdW-DF2": 1.39}, "energy per atom over the bulk metal": {"r²SCAN+rVV10": 2.03, "PBEsol": 2.13, "rev-vdW-DF2": 1.94}, "binding per atom, against free atoms": {"r²SCAN+rVV10": 4.08, "PBEsol": 4.29, "rev-vdW-DF2": 3.96}}, "agreement_on_the_sign": {"heaped less flat, for the whole cluster (positive if flat is lower)": "all 3 methods agree", "binding per atom, against lone adatoms": "all 3 methods agree"}, "reacted_over_the_lowest_intact_in_r²SCAN+rVV10_eV": 0.05, "structures_in_r²SCAN+rVV10": {"surface_cell_ang": [[11.87, 0.0], [-4.94, 11.03]], "flat": {"shape": "planar", "raised_atoms": 0, "distances_between_neighbours_ang": [2.48, 2.51, 2.52], "each_atom's_nearest_in_the_slab_ang": ["O 2.14", "O 2.09", "O 2.10"], "heights_over_the_clean_slab's_highest_atom_but_H_ang": [0.59, 0.5, 0.56], "largest_move_of_a_slab_atom_but_H_ang": 1.43, "bader_charge_e": -0.17, "atoms'_Hirshfeld_moments_muB": [0.0, 0.0, 0.0], "moment_of_the_cell_muB": 0.0, "highest_filled_and_lowest_empty_level_on_the_mesh_from_the_vacuum_eV": [-5.2, -3.84], "binding_within_the_cluster_lifted_off_and_frozen_eV": 7.37, "binding_of_that_frozen_cluster_to_the_slab_eV": 4.71, "distance_to_its_periodic_image_ang": 9.4, "atoms_from_its_middle_ang": ["Pt 1.37 -0.44 0.04", "Pt -1.08 -0.97 -0.05", "Pt -0.28 1.41 0.01"], "nearest_slab_atoms_ang": ["O -2.08 -2.79 -0.34", "O -1.55 3.04 -0.39", "O 3.45 -0.25 -0.43", "H -2.67 1.43 -0.69", "H -1.70 -3.41 0.28", "H 3.09 -2.20 -0.72", "H -2.17 3.31 0.29", "H 4.06 -0.10 0.29", "O -0.15 -0.17 -2.54", "Hf 1.00 1.45 -2.45", "Hf 0.79 -1.96 -2.23", "O 2.17 -0.46 -2.71", "O 2.54 -2.83 -1.20", "O 0.53 3.54 -1.90", "O -3.26 0.81 -1.16", "Hf -2.12 -0.11 -2.79", "O -1.15 1.94 -3.21"]}, "heaped": {"shape": "planar", "raised_atoms": 1, "distances_between_neighbours_ang": [2.42, 2.46, 2.51], "each_atom's_nearest_in_the_slab_ang": ["O 2.13", "H 3.14", "O 2.12, O 2.13"], "heights_over_the_clean_slab's_highest_atom_but_H_ang": [0.88, 2.24, 0.46], "largest_move_of_a_slab_atom_but_H_ang": 1.02, "bader_charge_e": -0.17, "atoms'_Hirshfeld_moments_muB": [0.0, 0.0, 0.0], "moment_of_the_cell_muB": 0.0, "highest_filled_and_lowest_empty_level_on_the_mesh_from_the_vacuum_eV": [-4.68, -3.49], "binding_within_the_cluster_lifted_off_and_frozen_eV": 7.42, "binding_of_that_frozen_cluster_to_the_slab_eV": 4.82, "distance_to_its_periodic_image_ang": 9.8, "atoms_from_its_middle_ang": ["Pt 1.24 -0.68 -0.32", "Pt -0.80 -0.46 1.05", "Pt -0.43 1.14 -0.73"], "nearest_slab_atoms_ang": ["O -1.89 2.66 -1.06", "O 3.08 -1.41 -1.09", "O 0.03 2.09 -2.59", "H 3.82 -1.24 -0.50", "Hf 0.42 -0.11 -2.95", "H -2.60 2.69 -0.43", "H -3.08 -0.29 -1.10", "O -0.85 -1.72 -2.42", "O 1.56 -1.89 -3.20", "Hf -2.07 2.42 -3.15", "O 2.43 0.56 -3.08", "H 2.44 -3.59 -1.30", "O -1.65 0.43 -3.77"]}, "reacted": {"shape": "planar", "distances_between_neighbours_ang": [2.43, 2.46, 2.46], "each_atom's_nearest_in_the_slab_ang": ["O 2.09, H 2.31", "O 2.07, O 2.11", "H 3.27"], "heights_over_the_clean_slab's_highest_atom_but_H_ang": [0.63, 0.32, 2.48], "slab_bonds_parted": {"Hf–O": 1}, "largest_move_of_a_slab_atom_but_H_ang": 3.08, "bader_charge_e": -0.22, "atoms'_Hirshfeld_moments_muB": [0.0, 0.0, 0.0], "moment_of_the_cell_muB": 0.0, "highest_filled_and_lowest_empty_level_on_the_mesh_from_the_vacuum_eV": [-4.86, -3.52], "distance_to_its_periodic_image_ang": 10.1, "atoms_from_its_middle_ang": ["Pt 0.03 -1.33 -0.52", "Pt 0.33 1.10 -0.82", "Pt -0.36 0.23 1.34"], "nearest_slab_atoms_ang": ["O 0.96 3.07 -0.87", "O 0.10 -2.50 -2.24", "O 1.04 1.32 -2.80", "H -2.16 -0.94 -1.13", "H 0.41 3.74 -0.45", "Hf -1.06 1.71 -3.19", "Hf 1.42 -0.78 -2.96", "O -2.77 -1.36 -1.77", "Hf 1.92 3.34 -2.73"]}}, "lone_adatom": {"binding_against_the_free_atom_eV": {"r²SCAN+rVV10": 3.88, "PBEsol": 4.16, "rev-vdW-DF2": 3.75}, "in_r²SCAN+rVV10": {"each_atom's_nearest_in_the_slab_ang": ["O 2.05, O 2.06"], "heights_over_the_clean_slab's_highest_atom_but_H_ang": [0.0], "largest_move_of_a_slab_atom_but_H_ang": 1.03, "bader_charge_e": -0.07, "atoms'_Hirshfeld_moments_muB": [0.0], "moment_of_the_cell_muB": 0.0, "highest_filled_and_lowest_empty_level_on_the_mesh_from_the_vacuum_eV": [-5.61, -2.11]}}, "free_atom's_unpaired_electrons": {"r²SCAN+rVV10": 2.0, "PBEsol": 2.0, "rev-vdW-DF2": 2.0, "HSE06+D3(BJ)": 2.0}, "bulk_metal_cohesive_energy_eV": {"r²SCAN+rVV10": 6.11, "PBEsol": 6.41, "rev-vdW-DF2": 5.9}, "clean_slab_in_r²SCAN+rVV10": {"band_edges_from_the_vacuum_on_a_2x2_mesh_through_Gamma_eV": [-7.01, -2.15]}, "other_runs": "Those of the lone adatom, the clean slab and the other references are in this pair's record of two atoms, and each smaller cluster's in its own.", "notes_on_the_results": {"doubts": ["With 2 Pt a reacted structure lies lower in r²SCAN+rVV10, so the intact ones that the energies use are only metastable.", "The program questioned the state or energy of the free atom in PBEsol (fractionally_occupied_shell) and the free atom in rev-vdW-DF2 (fractionally_occupied_shell)."]}, "run_times": ["relaxations with a learned potential, and not DFT, 4 runs (129 atoms): 2 to 20 s each on one shared H100.", "search for a cluster's structures on the learned potential PET-MAD-S v1.6.0 (129 atoms): 1,473 s on 8 vCPUs (AMD EPYC).", "search for a cluster's structures on the learned potential PET-OMat-S v1.0.0 (129 atoms): 1,014 s on 8 vCPUs (AMD EPYC).", "r²SCAN+rVV10 points of a first look at a cluster, in the DFT code, 12 runs (129 atoms): 191 to 2,260 s each on 8 vCPUs (AMD EPYC, AMD EPYC 9755, Intel Xeon).", "r²SCAN+rVV10 points of a first look at a cluster (first steps chosen on PET-MAD-S v1.6.0, corrected to them), in the DFT code, 4 runs (129 atoms): 278 to 367 s each on 8 vCPUs (AMD EPYC, AMD EPYC 9755).", "r²SCAN+rVV10 points of a first look at a cluster (first steps chosen on PET-OMat-S v1.0.0, corrected to them), in the DFT code, 5 runs (129 atoms): 211 to 958 s each on 8 vCPUs (AMD EPYC, AMD EPYC 9755, Intel Xeon).", "r²SCAN+rVV10 points that relax a cluster (first steps chosen on PET-OMat-S v1.0.0, corrected to them), in the DFT code, 3 runs (129 atoms): 412 to 1,314 s each on 8 vCPUs (AMD EPYC, Intel Xeon).", "r²SCAN+rVV10 points that relax a cluster (first steps chosen on PET-MAD-S v1.6.0, corrected to them), in the DFT code, 3 runs (129 atoms): 64 to 432 s each on 8 vCPUs (AMD EPYC, Intel Xeon).", "r²SCAN+rVV10 points that relax a cluster, in the DFT code (129 atoms): 92 s on 8 vCPUs (Intel Xeon).", "r²SCAN+rVV10 points that relax a cluster, with the search for lower states (first steps chosen on PET-OMat-S v1.0.0, corrected to them), in the DFT code, 2 runs (129 atoms): 1,183 to 1,268 s each on 16 vCPUs (AMD EPYC).", "r²SCAN+rVV10 points that relax a cluster, with the search for lower states (first steps chosen on PET-MAD-S v1.6.0, corrected to them), in the DFT code, 2 runs (129 atoms): 2,264 to 2,484 s each on 16 vCPUs (AMD EPYC, Intel Xeon).", "PBEsol points that relax a cluster, with the search for lower states (first steps chosen on PET-OMat-S v1.0.0, corrected to them), in the DFT code (129 atoms): 361 s on 16 vCPUs (AMD EPYC).", "rev-vdW-DF2 points that relax a cluster, with the search for lower states (first steps chosen on PET-OMat-S v1.0.0, corrected to them), in the DFT code (129 atoms): 345 s on 16 vCPUs (AMD EPYC).", "r²SCAN+rVV10 single points of a cluster lifted off its slab, with the search for lower states, in the DFT code, 2 runs (3 atoms): 170 to 528 s each on 8 vCPUs (AMD EPYC, Intel Xeon).", "PBEsol points that relax a cluster, with the search for lower states (first steps chosen on PET-MAD-S v1.6.0, corrected to them), in the DFT code (129 atoms): 517 s on 16 vCPUs (AMD EPYC).", "rev-vdW-DF2 points that relax a cluster, with the search for lower states (first steps chosen on PET-MAD-S v1.6.0, corrected to them), in the DFT code (129 atoms): 439 s on 16 vCPUs (AMD EPYC)."]}